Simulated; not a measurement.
{"material": "Pnma TiB(210) on P6₃mc CdSe(10-10)", "family": "metals on semiconductors and insulators", "design": {"substrate": "CdSe", "film": "TiB", "fit": 1}, "method": "One abrupt interface between two stoichiometric slabs in vacuum, at 0 K, with the film strained to the substrate. Indices are on the axes of each space group's standard setting. Each crystal was relaxed beforehand in r²SCAN+rVV10 in VASP. The learned potential PET-MAD ranked its faces and endings, and with D3 chose the arrangement, and but for magnetic metals and some other magnets set the film's thinning and inner displacements and each slab's far face, which DFT holds as they are. r²SCAN+rVV10 in our DFT code (PAW, 480 eV, dipole correction) relaxed up to 6 Å on each side of the interface, and the same atoms of each slab alone, for up to three pairs of endings. The values are those of the pair with the highest work of separation less the cost of its two cuts, which is the potential's less what the bare slabs gain in DFT. Band edges are those of the unstrained bulk crystals in HSE06, plus any spin–orbit shift from r²SCAN in VASP, lined up by the atoms' potentials in each slab's middle, and followed to the interface along any field there.", "check_against_measurements": {"summary": "The barriers were compared with published measurements on 249 pairs, whatever face was measured and with a pair's two barriers related by its measured gap, and were 0.45 eV off for electrons and 0.53 for holes (root mean square), with the largest misses on wide gaps. Their differences between two substrates under one metal beat predicting none, though for electrons only narrowly without the gaps of over 5 eV, but those between two metals on one substrate didn't: they were 0.44 eV off against 0.38, though 70% of those measured at 0.2 eV or more had the right sign. The works were compared with those of 62 pairs, mostly from liquid drops on ceramics or glass and then raised by 28% (the median by which the solid metals' calculated surface energies exceed their liquids' measured surface tensions), and were 0.76 J/m² too high on average, most of all on nitrides, SiC and diamond, and their differences were worse than predicting none (1.04 against 0.54 J/m²). The dipole is unchecked. Where two metals' barriers were calculated to differ by 0.65 eV or more, the measured difference was typically a third of that, so a ranking of metals is the calculation's, and may not hold in real contacts. The 25 electron barriers that were calculated at 0.6 eV or less, with 1.5 eV or more for holes, were 0.5 eV too low on average. About a fifth of the library was added after this comparison: most of its magnets, ordered alloys and semimetals, every crystal of over 24 atoms, and those with Pr, Nd or a noble gas. Eleven electron barriers with those metals, seven of them Cr's, were then 0.77 eV off, or 0.43 without Cr on BN, which was 2.2 eV too low. Three more were stopped unfinished.", "properties": {"electron barrier": {"bar": "missed, with an error in a change of substrate of 0.63 eV, against a bar of 0.40 and 1.31 for predicting no change", "least_change_taken_as_resolved": "0.65 eV"}, "hole barrier": {"bar": "missed, with an error in a change of substrate of 0.80 eV, against a bar of 0.40 and 1.71 for predicting no change", "least_change_taken_as_resolved": "0.8 eV"}}, "failed": {"a barrier's change between two metals on one substrate": "an error of 0.44 eV, against a bar of 0.40 and 0.38 for predicting no change", "work of separation": "an error in a change of 1.04 J/m², against a bar of 0.45 and 0.54 for predicting no change"}}, "known_limit": "Against measurements of liquid metals on crystals with a gap, this method's works of separation did worse than predicting no change. They are those of ideal, clean faces, and can be many times the measured ones, above all on diamond, SiC and nitrides.", "warnings": ["Nothing tests how far the two crystals would react in time, or whether this interface could be grown. Other faces, endings or oxygen contents can give very different values."], "caution": "Some of these results are doubtful; see the notes after them.", "substrate": {"formula": "CdSe", "space_group": "P6_3mc", "lattice_lengths_A": [4.328, 4.328, 7.049], "face": "(10-10)", "cells_in_the_ending": 1, "outer_planes_before_relaxing": "CdSe, CdSe at 1.2 Å", "on_the_relaxed_bare_face": "each element's outermost atom lies at a depth of 0.0 Å for Se and 0.8 Å for Cd", "hse06_gap_eV": 1.46, "r2scan_rvv10_gap_without_spin_orbit_coupling_eV": 1.08, "spin_orbit_coupling_included": true, "bare_ionisation_energy_eV": 6.23, "bare_electron_affinity_eV": 4.77}, "film": {"formula": "TiB", "space_group": "Pnma", "lattice_lengths_A": [6.101, 3.047, 4.554], "face": "(210)", "cells_in_the_ending": 1, "outer_planes_before_relaxing": "Ti₂B₂, Ti₂B₂ at 0.7 Å, Ti₂B₂ at 2.2 Å, Ti₂B₂ at 2.9 Å", "on_the_relaxed_bare_face": "each element's outermost atom lies at a depth of 0.0 Å for B and 0.1 Å for Ti", "note": "The lattice lengths are the unstrained crystal's, and the bare levels the strained film's.", "bare_work_function_eV": 4.32}, "fit": "3 cells of TiB(210) on 4 of CdSe(10-10), with [1-20] along [1-210], in 122.0 Å² and 240 atoms; the film is strained by +3.2% and +0.4% in the plane and −0.5% along its normal", "values": {"electron_barrier_eV": -0.38, "hole_barrier_eV": 1.84, "work_of_separation_J_per_m2": 1.38, "shortest_distance_across_A": 2.08, "interface_dipole_eV": -0.07}, "standard_errors": {"electron_barrier_eV": 0.38, "hole_barrier_eV": 0.38, "interface_dipole_eV": 0.38}, "definitions": {"electron_barrier_eV": "The substrate's conduction edge less the Fermi level.", "hole_barrier_eV": "The Fermi level less the substrate's valence edge.", "work_of_separation_J_per_m2": "The energy to part the interface into two relaxed slabs, with the film still strained.", "shortest_distance_across_A": "The shortest distance between an atom of the substrate and one of the film.", "interface_dipole_eV": "How far joining raises the film's levels against the substrate's, from where a common vacuum level puts them.", "standard_errors": "Rough allowances for tied endings, a field in a slab, charge in r²SCAN's bands or a semimetal's gap on the k-mesh. They aren't statistical, and leave out the method's own error."}, "search": ["the learned potential PET-MAD, with D3's dispersion, relaxed 32 placings, and has a work of separation of 1.60 J/m² for this one", "CdSe ends, before relaxing and in one cell of its face, in CdSe, CdSe at 1.2 Å", "TiB ends, before relaxing and in one cell of its face, in Ti₂B₂, Ti₂B₂ at 0.7 Å, Ti₂B₂ at 2.2 Å, Ti₂B₂ at 2.9 Å"], "other_endings": [], "bonding": "shortest distance across 2.08 Å (B–Se, the film's atom first); contacts within 1.17 times their covalent radii and 0.7 Å of both atoms' shortest: B–Se 1.6 per nm² at 2.08–2.10 Å, B–Cd 3.3 per nm² at 2.22–2.57 Å, Ti–Se 4.9 per nm² at 2.60–2.94 Å, Ti–Cd 4.1 per nm² at 2.76–3.46 Å", "structure": {"cell_A": [[8.657, 0.0, 0.0], [0.0, 14.097, 0.0], [0.0, 0.0, 48.0]], "symbols": "Cd Se Cd Se Cd Se Cd Se Cd Se Cd Se Cd Se Cd Se Cd Se Cd Se Cd Se Cd Se Cd Se Cd Se Cd Se Cd Se Cd Se Cd Se Cd Se Cd Se Cd Se Cd Se Cd Se Cd Se Cd Se Cd Se Cd Se Cd Se Cd Se Cd Se Cd Se Cd Se Cd Se Cd Se Cd Se Cd Se Cd Se Cd Se Cd Se Cd Se Cd Se Cd Se Cd Se Cd Se Cd Se Cd Se Cd Se Cd Se B B Ti Ti Ti Ti B B B B Ti Ti Ti Ti B B B B Ti Ti Ti Ti B B B B Ti Ti Ti Ti B B B B Ti Ti Ti Ti B B B B Ti Ti Ti Ti B B B B Ti Ti Ti Ti B B B B Ti Ti Ti Ti B B B B Ti Ti Ti Ti B B B B Ti Ti Ti Ti B B B B Ti Ti Ti Ti B B B B Ti Ti Ti Ti B B B B Ti Ti Ti Ti B B B B Ti Ti Ti Ti B B B B Ti Ti Ti Ti B B B B Ti Ti Ti Ti B B B B Ti Ti Ti Ti B B B B Ti Ti Ti Ti B B", "substrate_atoms": 96, "positions_from_the_learned_potential_A": [[2.17, 6.54, 8.06], [2.16, 4.15, 7.22], [0.0, 3.52, 8.57], [0.0, 0.8, 8.69], [4.33, 7.0, 11.21], [4.33, 4.35, 11.12], [2.16, 3.52, 12.4], [2.16, 0.87, 12.4], [2.16, 7.05, 14.9], [2.16, 4.39, 14.9], [0.0, 3.52, 16.15], [0.0, 0.87, 16.15], [4.33, 7.05, 18.65], [4.33, 4.39, 18.65], [2.16, 3.52, 19.9], [2.16, 0.87, 19.9], [2.16, 7.05, 22.39], [2.16, 4.39, 22.39], [0.0, 3.5, 23.58], [8.64, 0.84, 23.76], [4.69, 6.84, 26.06], [4.3, 4.17, 26.09], [2.04, 4.04, 27.45], [1.87, 0.9, 27.8], [2.17, 13.58, 8.06], [2.16, 11.2, 7.22], [0.0, 10.57, 8.57], [0.0, 7.85, 8.69], [4.33, 14.05, 11.21], [4.33, 11.4, 11.12], [2.16, 10.57, 12.4], [2.16, 7.92, 12.4], [2.16, 14.1, 14.9], [2.16, 11.44, 14.9], [0.0, 10.57, 16.15], [0.0, 7.92, 16.15], [4.33, 14.1, 18.65], [4.33, 11.44, 18.65], [2.16, 10.57, 19.9], [2.16, 7.92, 19.9], [2.16, 14.1, 22.39], [2.16, 11.44, 22.39], [0.01, 10.55, 23.58], [0.03, 7.92, 23.67], [4.02, 13.96, 26.11], [3.97, 11.34, 26.06], [1.85, 10.51, 27.5], [2.71, 7.78, 27.51], [6.5, 6.54, 8.06], [6.49, 4.15, 7.22], [4.33, 3.52, 8.57], [4.33, 0.8, 8.69], [0.0, 7.0, 11.21], [8.66, 4.35, 11.12], [6.49, 3.52, 12.4], [6.49, 0.87, 12.4], [6.49, 7.05, 14.9], [6.49, 4.39, 14.9], [4.33, 3.52, 16.15], [4.33, 0.87, 16.15], [8.66, 7.05, 18.65], [8.66, 4.39, 18.65], [6.49, 3.52, 19.9], [6.49, 0.87, 19.9], [6.49, 7.05, 22.39], [6.49, 4.39, 22.39], [4.33, 3.49, 23.54], [4.31, 0.84, 23.73], [0.48, 7.16, 26.14], [8.61, 4.51, 26.0], [6.44, 4.62, 27.57], [6.13, 0.24, 27.88], [6.5, 13.58, 8.06], [6.49, 11.2, 7.22], [4.33, 10.57, 8.57], [4.33, 7.85, 8.69], [0.0, 14.05, 11.21], [8.66, 11.4, 11.12], [6.49, 10.57, 12.4], [6.49, 7.92, 12.4], [6.49, 14.1, 14.9], [6.49, 11.44, 14.9], [4.33, 10.57, 16.15], [4.33, 7.92, 16.15], [8.66, 14.1, 18.65], [8.66, 11.44, 18.65], [6.49, 10.57, 19.9], [6.49, 7.92, 19.9], [6.49, 14.1, 22.39], [6.49, 11.44, 22.39], [4.33, 10.52, 23.56], [4.35, 7.88, 23.67], [8.49, 13.98, 26.18], [8.4, 11.37, 26.12], [6.15, 10.6, 27.36], [6.89, 7.72, 27.44], [6.59, 3.63, 40.78], [2.26, 2.29, 40.78], [8.63, 2.43, 40.7], [4.3, 3.49, 40.7], [6.02, 5.87, 40.24], [1.7, 4.75, 40.24], [7.96, 4.54, 40.13], [3.63, 6.08, 40.13], [0.16, 3.69, 38.77], [4.48, 2.23, 38.77], [2.12, 2.38, 38.54], [6.45, 3.54, 38.54], [8.17, 5.9, 38.15], [3.84, 4.72, 38.16], [1.49, 4.59, 37.95], [5.82, 6.03, 37.95], [2.32, 3.69, 36.63], [6.65, 2.23, 36.62], [4.29, 2.37, 36.43], [8.62, 3.54, 36.43], [1.69, 5.89, 36.0], [6.0, 4.73, 36.01], [3.66, 4.58, 35.82], [7.99, 6.03, 35.82], [4.49, 3.68, 34.49], [0.16, 2.23, 34.49], [6.47, 2.37, 34.32], [2.14, 3.53, 34.32], [3.86, 5.89, 33.88], [8.19, 4.73, 33.89], [5.83, 4.58, 33.71], [1.5, 6.04, 33.69], [6.67, 3.69, 32.4], [2.33, 2.24, 32.35], [8.64, 2.37, 32.15], [4.31, 3.53, 32.17], [6.06, 5.9, 31.8], [1.72, 4.72, 31.79], [8.02, 4.61, 31.58], [3.68, 6.03, 31.55], [0.18, 3.75, 30.22], [4.49, 2.24, 30.19], [2.13, 2.38, 30.06], [6.49, 3.58, 30.19], [8.18, 5.92, 29.61], [3.87, 4.68, 29.68], [1.53, 4.67, 29.58], [5.83, 5.83, 29.63], [6.59, 8.33, 40.78], [2.26, 6.99, 40.78], [8.63, 7.12, 40.7], [4.3, 8.19, 40.7], [6.02, 10.57, 40.24], [1.7, 9.45, 40.24], [7.96, 9.24, 40.13], [3.63, 10.78, 40.13], [0.16, 8.39, 38.77], [4.48, 6.93, 38.77], [2.12, 7.08, 38.54], [6.45, 8.23, 38.54], [8.17, 10.6, 38.15], [3.84, 9.41, 38.16], [1.49, 9.29, 37.95], [5.82, 10.73, 37.95], [2.32, 8.39, 36.63], [6.65, 6.93, 36.62], [4.29, 7.07, 36.43], [8.62, 8.24, 36.43], [1.69, 10.59, 36.0], [6.0, 9.43, 36.01], [3.66, 9.28, 35.82], [7.99, 10.73, 35.82], [4.49, 8.38, 34.49], [0.16, 6.93, 34.49], [6.47, 7.08, 34.32], [2.14, 8.24, 34.31], [3.86, 10.58, 33.88], [8.18, 9.43, 33.88], [5.83, 9.27, 33.69], [1.5, 10.74, 33.7], [6.66, 8.37, 32.35], [2.34, 6.94, 32.35], [8.65, 7.07, 32.14], [4.31, 8.24, 32.13], [6.04, 10.58, 31.78], [1.72, 9.41, 31.8], [8.0, 9.28, 31.55], [3.68, 10.72, 31.57], [0.21, 8.45, 30.22], [4.56, 6.85, 30.22], [2.15, 7.06, 30.03], [6.48, 8.24, 30.03], [8.18, 10.62, 29.67], [3.84, 9.41, 29.6], [1.48, 9.48, 29.64], [5.85, 10.67, 29.6], [6.59, 13.03, 40.78], [2.26, 11.69, 40.78], [8.63, 11.82, 40.7], [4.3, 12.89, 40.7], [6.02, 1.17, 40.24], [1.7, 0.05, 40.24], [7.96, 13.94, 40.13], [3.63, 1.38, 40.13], [0.16, 13.09, 38.77], [4.48, 11.63, 38.77], [2.12, 11.78, 38.54], [6.45, 12.93, 38.54], [8.17, 1.2, 38.15], [3.84, 0.02, 38.16], [1.49, 13.98, 37.95], [5.82, 1.33, 37.95], [2.32, 13.08, 36.63], [6.65, 11.63, 36.62], [4.29, 11.77, 36.43], [8.62, 12.94, 36.43], [1.69, 1.19, 36.0], [6.0, 0.03, 36.01], [3.66, 13.98, 35.82], [7.99, 1.33, 35.82], [4.49, 13.08, 34.49], [0.16, 11.63, 34.49], [6.47, 11.78, 34.32], [2.14, 12.94, 34.32], [3.85, 1.19, 33.87], [8.18, 0.03, 33.87], [5.82, 13.98, 33.68], [1.5, 1.33, 33.68], [6.65, 13.07, 32.36], [2.33, 11.62, 32.38], [8.64, 11.78, 32.17], [4.3, 12.95, 32.14], [6.02, 1.17, 31.75], [1.7, 0.04, 31.75], [7.99, 13.98, 31.53], [3.67, 1.34, 31.53], [0.16, 13.09, 30.18], [4.5, 11.59, 30.22], [2.14, 11.74, 30.15], [6.46, 12.92, 30.06], [8.17, 1.18, 29.6], [3.86, 0.04, 29.61], [1.53, 13.95, 29.55], [5.86, 1.42, 29.53]], "relaxed_positions_A": [[2.17, 6.54, 8.06], [2.16, 4.15, 7.22], [0.0, 3.52, 8.57], [0.0, 0.8, 8.69], [4.33, 7.0, 11.21], [4.33, 4.35, 11.12], [2.16, 3.52, 12.4], [2.16, 0.87, 12.4], [2.16, 7.05, 14.9], [2.16, 4.39, 14.9], [0.0, 3.52, 16.15], [0.0, 0.87, 16.15], [4.33, 7.05, 18.65], [4.33, 4.39, 18.65], [2.16, 3.52, 19.9], [2.16, 0.87, 19.9], [2.16, 7.05, 22.39], [2.16, 4.39, 22.39], [0.0, 3.45, 23.55], [8.64, 0.81, 23.74], [4.76, 6.86, 26.13], [4.29, 4.22, 26.1], [2.0, 4.03, 27.47], [1.8, 0.98, 27.81], [2.17, 13.58, 8.06], [2.16, 11.2, 7.22], [0.0, 10.57, 8.57], [0.0, 7.85, 8.69], [4.33, 14.05, 11.21], [4.33, 11.4, 11.12], [2.16, 10.57, 12.4], [2.16, 7.92, 12.4], [2.16, 14.1, 14.9], [2.16, 11.44, 14.9], [0.0, 10.57, 16.15], [0.0, 7.92, 16.15], [4.33, 14.1, 18.65], [4.33, 11.44, 18.65], [2.16, 10.57, 19.9], [2.16, 7.92, 19.9], [2.16, 14.1, 22.39], [2.16, 11.44, 22.39], [0.01, 10.56, 23.6], [0.03, 7.93, 23.65], [3.94, 14.06, 26.17], [3.91, 11.42, 26.03], [1.83, 10.52, 27.5], [2.71, 7.83, 27.51], [6.5, 6.54, 8.06], [6.49, 4.15, 7.22], [4.33, 3.52, 8.57], [4.33, 0.8, 8.69], [0.0, 7.0, 11.21], [8.66, 4.35, 11.12], [6.49, 3.52, 12.4], [6.49, 0.87, 12.4], [6.49, 7.05, 14.9], [6.49, 4.39, 14.9], [4.33, 3.52, 16.15], [4.33, 0.87, 16.15], [8.66, 7.05, 18.65], [8.66, 4.39, 18.65], [6.49, 3.52, 19.9], [6.49, 0.87, 19.9], [6.49, 7.05, 22.39], [6.49, 4.39, 22.39], [4.33, 3.49, 23.58], [4.31, 0.84, 23.71], [0.51, 7.14, 26.13], [8.62, 4.5, 25.94], [6.49, 4.41, 27.57], [6.12, 0.19, 27.88], [6.5, 13.58, 8.06], [6.49, 11.2, 7.22], [4.33, 10.57, 8.57], [4.33, 7.85, 8.69], [0.0, 14.05, 11.21], [8.66, 11.4, 11.12], [6.49, 10.57, 12.4], [6.49, 7.92, 12.4], [6.49, 14.1, 14.9], [6.49, 11.44, 14.9], [4.33, 10.57, 16.15], [4.33, 7.92, 16.15], [8.66, 14.1, 18.65], [8.66, 11.44, 18.65], [6.49, 10.57, 19.9], [6.49, 7.92, 19.9], [6.49, 14.1, 22.39], [6.49, 11.44, 22.39], [4.33, 10.51, 23.59], [4.36, 7.87, 23.69], [8.47, 13.98, 26.23], [8.36, 11.35, 26.12], [6.07, 10.79, 27.41], [6.97, 7.57, 27.55], [6.6, 3.63, 40.81], [2.27, 2.3, 40.81], [8.64, 2.43, 40.73], [4.31, 3.5, 40.73], [6.03, 5.87, 40.27], [1.71, 4.75, 40.27], [7.97, 4.54, 40.16], [3.64, 6.08, 40.15], [0.17, 3.69, 38.8], [4.49, 2.24, 38.8], [2.13, 2.39, 38.57], [6.46, 3.54, 38.57], [8.18, 5.9, 38.18], [3.85, 4.72, 38.19], [1.5, 4.59, 37.98], [5.83, 6.04, 37.98], [2.33, 3.69, 36.65], [6.66, 2.24, 36.65], [4.3, 2.38, 36.46], [8.63, 3.55, 36.46], [1.7, 5.89, 36.03], [6.01, 4.73, 36.04], [3.67, 4.59, 35.85], [8.0, 6.04, 35.85], [4.5, 3.68, 34.52], [0.17, 2.24, 34.52], [6.47, 2.37, 34.35], [2.14, 3.54, 34.34], [3.85, 5.9, 33.9], [8.19, 4.73, 33.92], [5.84, 4.58, 33.73], [1.51, 6.05, 33.71], [6.68, 3.71, 32.42], [2.33, 2.24, 32.37], [8.65, 2.38, 32.16], [4.33, 3.54, 32.19], [6.08, 5.91, 31.8], [1.73, 4.72, 31.79], [8.03, 4.61, 31.59], [3.68, 6.05, 31.56], [0.19, 3.74, 30.25], [4.5, 2.25, 30.22], [2.13, 2.38, 30.07], [6.48, 3.57, 30.2], [8.19, 5.89, 29.63], [3.83, 4.67, 29.69], [1.52, 4.69, 29.59], [5.79, 5.76, 29.64], [6.6, 8.33, 40.81], [2.27, 7.0, 40.81], [8.64, 7.13, 40.73], [4.31, 8.2, 40.73], [6.03, 10.57, 40.27], [1.71, 9.45, 40.27], [7.97, 9.24, 40.16], [3.64, 10.78, 40.15], [0.17, 8.39, 38.8], [4.49, 6.93, 38.8], [2.13, 7.08, 38.57], [6.46, 8.24, 38.57], [8.18, 10.6, 38.18], [3.85, 9.42, 38.19], [1.5, 9.29, 37.98], [5.83, 10.73, 37.98], [2.33, 8.39, 36.65], [6.66, 6.93, 36.65], [4.3, 7.08, 36.46], [8.63, 8.25, 36.46], [1.7, 10.59, 36.03], [6.01, 9.43, 36.04], [3.67, 9.29, 35.85], [8.0, 10.74, 35.85], [4.5, 8.38, 34.52], [0.17, 6.94, 34.52], [6.47, 7.08, 34.35], [2.14, 8.25, 34.35], [3.85, 10.59, 33.92], [8.18, 9.43, 33.9], [5.83, 9.27, 33.71], [1.51, 10.75, 33.72], [6.67, 8.38, 32.37], [2.34, 6.94, 32.37], [8.66, 7.08, 32.16], [4.33, 8.24, 32.16], [6.05, 10.59, 31.79], [1.74, 9.42, 31.79], [8.0, 9.27, 31.56], [3.69, 10.72, 31.59], [0.22, 8.45, 30.24], [4.56, 6.86, 30.24], [2.15, 7.08, 30.03], [6.47, 8.24, 30.05], [8.15, 10.64, 29.69], [3.87, 9.43, 29.64], [1.45, 9.55, 29.64], [5.85, 10.64, 29.61], [6.6, 13.03, 40.81], [2.27, 11.7, 40.81], [8.64, 11.83, 40.73], [4.31, 12.9, 40.73], [6.03, 1.18, 40.27], [1.71, 0.05, 40.27], [7.97, 13.94, 40.16], [3.64, 1.39, 40.15], [0.17, 13.09, 38.8], [4.49, 11.63, 38.8], [2.13, 11.78, 38.57], [6.46, 12.94, 38.57], [8.18, 1.2, 38.18], [3.85, 0.02, 38.19], [1.5, 13.99, 37.98], [5.83, 1.34, 37.98], [2.33, 13.09, 36.65], [6.66, 11.63, 36.65], [4.3, 11.78, 36.46], [8.63, 12.95, 36.46], [1.7, 1.19, 36.03], [6.01, 0.03, 36.04], [3.67, 13.99, 35.85], [8.0, 1.34, 35.85], [4.5, 13.08, 34.52], [0.17, 11.64, 34.52], [6.47, 11.78, 34.34], [2.14, 12.95, 34.35], [3.85, 1.19, 33.9], [8.18, 0.03, 33.9], [5.83, 13.98, 33.7], [1.5, 1.34, 33.7], [6.66, 13.08, 32.37], [2.34, 11.63, 32.4], [8.65, 11.78, 32.19], [4.32, 12.95, 32.17], [6.03, 1.17, 31.74], [1.7, 0.06, 31.75], [8.0, 13.98, 31.55], [3.68, 1.34, 31.55], [0.17, 13.08, 30.22], [4.51, 11.59, 30.26], [2.15, 11.75, 30.15], [6.46, 12.92, 30.07], [8.17, 1.2, 29.64], [3.86, 0.03, 29.63], [1.56, 13.92, 29.54], [5.87, 1.46, 29.51]], "largest_force_eV_per_A": 0.04}, "notes_on_the_results": {"warnings": ["The Fermi level has reached r²SCAN's own conduction band, whose carriers hold it back, so the barriers are less sure. The edges are read just behind the relaxed atoms.", "A negative barrier's size isn't reliable, since the edges were corrected after the charge had settled, and the k-mesh misses the band's extremum. It means that there is little or no barrier, and that the other is about the gap."]}, "run_times": ["structure search with the learned potential PET-MAD and D3 (240 atoms): 406 s on 16 vCPUs (Intel Xeon).", "r²SCAN+rVV10 potentials and edges of a bulk crystal in our DFT code (4 atoms): 6 s on 16 vCPUs (AMD EPYC).", "HSE06 band edges of a bulk crystal in our DFT code (4 atoms): 26 s on 16 vCPUs (Intel Xeon).", "r²SCAN+rVV10 relaxation of a slab in our DFT code, 3 runs (96 to 240 atoms): 220 to 1,250 s each on 16 vCPUs (Intel Xeon).", "r²SCAN+rVV10 single point of a slab in our DFT code (240 atoms): 583 s on 60 vCPUs (Intel Xeon).", "r²SCAN+rVV10 single point of a slab in our DFT code, 2 runs (96 to 144 atoms): 118 to 147 s each on 16 vCPUs (Intel Xeon)."]}